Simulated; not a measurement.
{"property": "segregation of a dopant, solute or vacancy to a planar fault", "host": "Si", "host_structure": "diamond-cubic", "fault": "intrinsic stacking fault on (1 1 1)", "guest": "S on a site of Si, neutral", "series": ["Guests on sites of Si at the intrinsic stacking fault on (1 1 1) in diamond-cubic Si"], "definition": "A segregation energy is that of the cell with the guest at a site, less that with it at the reference, 12.2 Å from the fault's middle. A negative one means that the fault binds the guest. The record is for this charge alone, which needn't be the stable one.", "method": "r²SCAN in VASP 6.6.1, with plane waves and PAW, in a fixed periodic cell of 192 sites, in which the faults lie 25 Å apart and the guest 13.3 Å from its images. The learned potential PET-MAD, which knows no charge, relaxed 24 starts, with the guest or its neighbours pushed off each site. r²SCAN relaxed every atom, from each ideal site, and from six pushes of the guest or a neighbour, shaken and without symmetry. It took the PAW files Si and S, and our own optimiser moved the atoms. Any Bader charges are critic2's, on VASP's grid, and any moments are within the PAW spheres. The plane waves had a cutoff of 350 eV, with Gaussian smearing of 0.01 eV, and energies are taken to zero width. The k-mesh was 2×2×1, shifted off Γ. Each final structure was run with and without spin, unless it had closed shells and a gap of over 0.4 eV, and the lower state kept. HSE06 and PBEsol repeated the main sites as single points on r²SCAN's structures, at 350 and 350 eV. The structures were scaled by 0.999 for PBEsol, which brings the pure host to that functional's own volume. HSE06 began from r²SCAN's spin, at the one k-point (¼, ¼, ¼) and with a coarser grid for the orbitals, and its energies add r²SCAN's change from those to its own mesh and grid. There is no spin–orbit coupling, and no vibration or temperature. Neighbours are listed out to 2.87 Å, or to 1.22 times the nearest one's distance if that is more. The clean fault's and the perfect crystal's values are from smaller cells, with their own meshes and cutoffs.", "known_errors": "No segregation energy has been checked against a measurement. Wider or longer cells moved ten guests' energies by 0.003 eV (3%) on average, and at most by 0.019. A search with about three times the starts, and harder shakes, changed one of 32 cases drawn at random by over 0.01 eV: an interstitial H, by 0.08. None of those guests had a lone pair. Any checks and tests that are quoted were made in another program, our DFT code, on like cells. On 33 cases in semiconductors, the two programs' segregation energies differed on average by 0.005 eV (2%) in r²SCAN and 0.004 (2%) in HSE06, and at most by 0.04 of 1.5 eV.", "segregation_energy_on_the_site_nearest_the_fault's_middle_eV": {"r2SCAN": -0.18, "HSE06": -0.186, "PBEsol": -0.17}, "agreement": "The methods agree on the sign. They span 0.016, or 9% of their mean size.", "sites": [{"height_ang": -0.4, "segregation_energy_eV": {"r2SCAN": -0.18, "HSE06": -0.186, "PBEsol": -0.17}, "r2SCAN": {"without_the_guest": {"stacking": "hexagonal", "neighbours_ang": "3 Si at 2.358, 1 Si at 2.372"}, "neighbours_ang": "1 Si at 2.443, 2 Si at 2.464, 1 Si at 2.474", "move_off_the_site_ang": 0.01, "bader_charge_e": -1.0, "gap_on_a_mesh_that_misses_the_band_edges_eV": 0.36}}, {"height_ang": -2.77, "segregation_energy_eV": {"r2SCAN": 0.071, "HSE06": 0.051, "PBEsol": 0.069}, "r2SCAN": {"without_the_guest": {"stacking": "hexagonal", "neighbours_ang": "3 Si at 2.357, 1 Si at 2.372"}, "neighbours_ang": "1 Si at 2.428, 1 Si at 2.459, 2 Si at 2.480", "move_off_the_site_ang": 0.0, "bader_charge_e": -1.0, "gap_on_a_mesh_that_misses_the_band_edges_eV": 0.2}}, {"height_ang": -3.56, "segregation_energy_eV": {"r2SCAN": -0.1}, "r2SCAN": {"without_the_guest": {"stacking": "cubic", "neighbours_ang": "4 Si at 2.356"}, "neighbours_ang": "1 Si at 2.406, 1 Si at 2.474, 1 Si at 2.481, 1 Si at 2.492", "move_off_the_site_ang": 0.01, "bader_charge_e": -1.0, "gap_on_a_mesh_that_misses_the_band_edges_eV": 0.33}}, {"height_ang": -5.91, "segregation_energy_eV": {"r2SCAN": 0.046}, "r2SCAN": {"without_the_guest": {"stacking": "cubic", "neighbours_ang": "4 Si at 2.355"}, "neighbours_ang": "1 Si at 2.408, 3 Si at 2.479", "move_off_the_site_ang": 0.01, "bader_charge_e": -1.0, "gap_on_a_mesh_that_misses_the_band_edges_eV": 0.25}}, {"height_ang": -9.84, "segregation_energy_eV": {"r2SCAN": -0.006}, "r2SCAN": {"without_the_guest": {"stacking": "cubic", "neighbours_ang": "4 Si at 2.355"}, "neighbours_ang": "1 Si at 2.445, 1 Si at 2.463, 1 Si at 2.471, 1 Si at 2.477", "move_off_the_site_ang": 0.01, "bader_charge_e": -1.0, "gap_on_a_mesh_that_misses_the_band_edges_eV": 0.26}}, {"height_ang": -12.19, "role": "the reference", "stands_at_eV": 0.0, "r2SCAN": {"without_the_guest": {"stacking": "cubic", "neighbours_ang": "4 Si at 2.355"}, "neighbours_ang": "1 Si at 2.450, 1 Si at 2.461, 2 Si at 2.474", "move_off_the_site_ang": 0.01, "bader_charge_e": -1.0, "gap_on_a_mesh_that_misses_the_band_edges_eV": 0.25}}], "change_in_the_fault's_energy_for_each_percent_of_those_sites_mJ_per_m2": {"about": "It's an estimate for dilute guests spread at random, with no segregation. One part sums the energies on the 8 atomic planes of Si nearest the fault, and is uncertain by about 0.6, from the reference alone. The other is from the fault's own stress, as each per cent changes the lattice by −0.018%, taken as alike along all axes.", "r2SCAN": -4.3, "its_parts": {"from_the_sites": -4.1, "from_the_lattice": -0.2}}, "relaxation_volume_at_the_reference_from_the_cell's_pressure_r2SCAN_ang3": -1.1, "clean_fault_r2SCAN": {"energy_mJ_per_m2": 55.2, "expansion_along_the_normal_ang": 0.042, "volume_for_each_site_ang3": 20.16}, "perfect_crystal_r2SCAN": {"space_group": "Fd-3m (227)", "unstrained_cell_to_which_the_indices_refer": {"a_ang": 5.44, "b_ang": 5.44, "c_ang": 5.44, "alpha": 90.0, "beta": 90.0, "gamma": 90.0}, "bulk_modulus_at_fixed_shape_and_sites_GPa": 98, "unstrained_gap_on_its_own_denser_mesh_eV": 0.78}, "structures_r2SCAN": {"about": "The atoms are those nearest the guest, in Å from it, with z along the fault's normal.", "cell_ang": [[11.54, -6.663, 0.0], [0.0, 13.325, 0.0], [0.0, 0.0, 25.168]], "at_a_height_of_-0.4_ang": ["S 0.000 0.000 0.000", "Si 0.000 0.002 -2.443", "Si 2.010 1.163 0.817", "Si 0.001 -2.327 0.819", "Si -2.020 1.170 0.820", "Si -0.003 -2.235 -3.132", "Si -1.939 1.120 -3.131", "Si 1.936 1.121 -3.133", "Si 3.855 -0.013 -0.001", "Si -1.943 -3.330 0.000", "Si 1.913 3.349 -0.001", "Si 1.941 -3.335 0.000", "Si -3.860 -0.012 0.000", "Si -1.921 3.353 0.000", "Si 1.926 1.116 3.167", "Si -0.002 -2.227 3.168", "Si -1.934 1.118 3.168", "Si -0.004 0.002 3.948"], "at_the_reference": ["S 0.000 0.000 0.000", "Si -0.003 -0.002 2.450", "Si 2.009 1.160 -0.820", "Si 0.001 -2.334 -0.821", "Si -2.020 1.168 -0.821", "Si 1.933 -1.120 3.125", "Si -0.003 2.234 3.125", "Si -1.939 -1.119 3.126", "Si 1.910 1.103 -3.153", "Si 1.910 3.341 0.006", "Si 3.848 -0.016 0.006", "Si -0.003 -2.211 -3.153", "Si -1.917 1.104 -3.153", "Si -1.940 -3.329 0.005", "Si -3.853 -0.016 0.005", "Si 1.937 -3.334 0.005", "Si -1.918 3.345 0.005"]}, "run_times": ["r²SCAN relaxation of the perfect crystal, in VASP (2 atoms): 40 s on 16 vCPUs (AMD EPYC).", "r²SCAN relaxation of a fault, with single points of it and of the perfect crystal, in VASP (16 atoms): 158 s on 32 vCPUs (AMD EPYC).", "a search of a guest's sites and forms on the learned potential PET-MAD (192 atoms): 107 s on 16 vCPUs (AMD EPYC).", "r²SCAN runs of the wide cell without a guest, in VASP, 2 runs (192 atoms): 394 to 1,831 s each on 32 vCPUs (AMD EPYC).", "r²SCAN relaxation and single point of a guest at one site, in VASP, 42 runs (192 atoms): 1,244 to 8,128 s each on 32 vCPUs (AMD EPYC, Intel Xeon).", "HSE06 single points on r²SCAN's structures, in VASP, 3 runs (192 atoms): 958 to 1,250 s each on 32 vCPUs (AMD EPYC, Intel Xeon).", "PBEsol search for the perfect crystal's volume, in VASP (2 atoms): 10 s on 16 vCPUs (Intel Xeon).", "PBEsol single points on r²SCAN's structures, in VASP, 3 runs (192 atoms): 763 to 903 s each on 32 vCPUs (AMD EPYC)."]}